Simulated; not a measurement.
{"formula": "Tl2ScP2S7", "space_group": "C2", "property": "orbital make-up of the electronic states", "method": {"name": "r²SCAN+rVV10, with Löwdin's projections of the states", "program": "our DFT code", "known_error": "In our tests on 61 crystals, our DFT code and VASP agreed within 0.05 eV on a centre and 1 point on a share nine times in ten, but another choice of orbitals often changes a share by 10 to 60% of itself, and typically moves a centre by 0.1 eV, or by 0.3 for an early metal's d and 0.7 for a metal's p."}, "notes": ["Our DFT code projects the states on free atoms' orbitals, made orthogonal by Löwdin's method, and our own script averages over energy, so counts and shares are approximate.", "A shell's centre is the mean energy of the middle 80% of its filled states, over all its element's atoms, and its marks are the means around their 10% and 90% points. Its count includes its share of the bonds, so a formally empty shell has one too.", "Energies are from the valence-band top, and states are counted down to −17 eV. A shell may have gaps between its marks, so its centre is a mean and needn't be a level. Weight in a distant band can pull a mark far out, and the centre too.", "The shares of the highest filled and the lowest empty state are means over any states that are degenerate with them. Those within 0.3 eV can differ, since a flatter band nearby can outweigh that state.", "The rest of the states lies in shells that aren't named, such as most elements' outer s, or in no orbital, as between the atoms. Most metals' empty p shells aren't projected on, so their neighbours' counts and shares take in part of that weight.", "The d shell of Sc is wide enough to take in part of the neighbours' states, so its weight in the filled states can be too high.", "These states are calculated without spin–orbit coupling, which would split Tl 6p.", "The remaining notes are on the crystal's structure and ground state.", "The gap in r²SCAN+rVV10 is typically 20 to 30% too narrow, by our tests."], "values": {"filled_shells": {"Tl 6s": {"electrons_per_atom": 1.9, "centre_eV": -3.76, "lower_mark_eV": -5.6, "upper_mark_eV": -0.8}, "Tl 6p": {"electrons_per_atom": 0.8, "centre_eV": null, "lower_mark_eV": null, "upper_mark_eV": -0.8}, "Sc 3d": {"electrons_per_atom": 1.6, "centre_eV": null, "lower_mark_eV": null, "upper_mark_eV": -0.7}, "P 3p": {"electrons_per_atom": 2.9, "centre_eV": null, "lower_mark_eV": null, "upper_mark_eV": -3.3}, "S 3p": {"electrons_per_atom": 4.6, "centre_eV": -2.36, "lower_mark_eV": -5.9, "upper_mark_eV": -0.5}}, "shares_within_0.3_eV_of_the_valence_band_top_percent": {"S 3p": 89, "Tl 6s": 4, "Tl 6p": 1, "Sc 3d": 1, "P 3p": 1, "the rest": 3}, "shares_within_0.3_eV_of_the_conduction_band_bottom_percent": {"Sc 3d": 49, "S 3p": 20, "Tl 6p": 9, "P 3p": 2, "the rest": 20}, "shares_of_the_highest_filled_state_percent": {"S 3p": 97, "Sc 3d": 1, "the rest": 1}, "shares_of_the_lowest_empty_state_percent": {"Sc 3d": 39, "S 3p": 24, "Tl 6p": 12, "P 3p": 1, "Tl 6s": 1, "the rest": 24}}, "structure": {"cell": {"a": 20.659, "b": 6.536, "c": 9.1, "beta": 110.01}, "sites": [["Tl", "4c", 0.0123, 0, 0.2608], ["Tl", "4c", 0.1877, 0.4974, 0.3202], ["Sc", "4c", 0.1626, 0.5213, 0.8432], ["P", "4c", 0.0519, 0.4989, 0.4885], ["P", "4c", 0.1682, 0.9867, 0.0497], ["S", "4c", 0.0339, 0.4928, 0.2592], ["S", "4c", 0.1003, 0.7539, 0.6016], ["S", "4c", 0.1038, 0.2576, 0.614], ["S", "4c", 0.1034, 0.7415, 0.0124], ["S", "4c", 0.1099, 0.2464, 0.9993], ["S", "4c", 0.2265, 0.9337, 0.9108], ["S", "4c", 0.2364, 0.9937, 0.2727]], "relaxed_in": "r²SCAN+rVV10", "starting_structure": "a guess, made by putting other elements into another crystal's structure, and relaxing or resizing it with learned potentials"}, "ground_state": {"method": "r²SCAN+rVV10", "program": "our DFT code", "energy_above_hull_meV_per_atom": 0, "magnetic_order": "none"}, "notes_on_the_results": {"notes": ["Part of Tl 6p lies far down, among the s bands, which pull its lower mark down to −13.8 eV, and can pull its centre too, which comes out at −4.09 eV, so neither is given as a value.", "Part of Sc 3d lies far down, among the s bands, which pull its lower mark down to −8.9 eV, and can pull its centre too, which comes out at −2.36 eV, so neither is given as a value.", "Part of P 3p lies far down, among the s bands, which pull its lower mark down to −12.9 eV, and can pull its centre too, which comes out at −7.45 eV, so neither is given as a value."]}, "run_times": {"this_property": ["Our DFT code, r²SCAN+rVV10 single point with density of states (24 atoms, 48 k-points, 567-point k-mesh for the density of states): 3.2 min on 16 vCPUs (Intel Xeon)."]}}